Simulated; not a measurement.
{"property": "ideal tensile strength", "host": "Mo3Si", "host_structure": "Cr3Si-type", "load": "tension along [1 1 0]", "series": ["Ideal strengths of Cr3Si-type Mo3Si", "The ideal strength of Cr3Si-type crystals in tension along [1 1 0]"], "definition": "The crystal is stretched along [1 1 0], which is z, with its atoms and the other five stresses relaxed. The x axis is along [0 0 1]. The ideal strength is the first peak of the true stress against the engineering strain, along a path that keeps the cell's periodicity and the symmetry that the load leaves. It is an upper bound for a crystal with no defects, and real ones usually fail far below it.", "method": "r²SCAN, PBEsol and RPBE each relaxed the crystal and followed its own path, in VASP 6.6.1 (a patched build), in a cell of 8 atoms with 686 k-points and Methfessel–Paxton smearing of 0.2 eV. All values are from plane waves to 600 eV and the PAW datasets Mo_sv_GW and Si. Stresses were corrected for the basis's Pulay stress. An optimiser of ours relaxed whatever the load's symmetry leaves free, until what was left should change the stress by about 1% or 0.02 GPa, though a point, even the peak, can be some 6% high where the crystal is about to give way. The highest point was then nudged, within that symmetry, and relaxed again more tightly. A fall of under 2% or 0.12 GPa isn't counted as a peak. The peak is the highest calculated point, so its strain can be off by half a step, and its stress can be about 2% low. The runs had no spin, and at the highest stress a start from parallel moments found no lower state. r²SCAN's path was tested near its highest stress, and further back if it was unstable there. The test took the phonons by finite displacements (Phonopy), at the 4 wavevectors of a supercell of 32 atoms with 108 k-points, and long waves in every direction from the elastic constants under that stress. It misses instabilities at other wavevectors, and any that has healed by that strain. Wavevectors are in the conventional cell's reciprocal vectors. A long wave's stiffness isn't given where a phonon at Γ is imaginary. There is no spin–orbit coupling, zero-point motion or temperature.", "known_errors": "On the cases calculated so far, the main method missed its check against published measurements, most of them taken from abstracts or at second hand: the limit in tension should be at least the strength of the best whiskers, nanowires and sheets, and was 2.4 times that at the median of 31 axes. But it was over 10% below in 5, mostly fcc metals along [1 1 0], whose measurements are themselves doubtful. Over all, the order was right in 84% of the pairs whose measurements differ by over 30%. In a sample of cases, a finer k-mesh with less smearing moved most peaks by under 1%, but several metals' by up to 7%. Where a curve pauses, the mesh can also decide whether that pause counts as the first peak, and so change the value severalfold. Single points in a second code, our DFT code, on the same structures gave most peak stresses within 2%, and all over 1 GPa within 6%. A metal's first slope is less certain than its peak. ", "peak_stress_GPa": {"r2SCAN": 32.1, "PBEsol": 32.5, "RPBE": 28.8}, "agreement": "The methods span 3.7 GPa, or 12% of their mean size.", "strain_at_the_peak_percent": {"r2SCAN": 25.0, "PBEsol": 25.0, "RPBE": 25.0}, "how_the_path_ends": {"r2SCAN, PBEsol and RPBE": "The stress passes through a smooth peak."}, "earlier_instability": "In r²SCAN the path becomes unstable at about 19.0% strain and 30.9 GPa, which is 96% of its highest stress, by a soft phonon at Γ. Beyond that the crystal would leave this path. It may fail there, or turn into a less symmetric form that carries more, which wasn't followed.", "peak_stress_over_modulus_under_this_load_r2SCAN": 0.096, "unstrained_crystal": {"space_group": "Pm-3n (223)", "conventional_cell_to_which_the_indices_refer": {"r2SCAN": {"a_ang": 4.885}, "PBEsol": {"a_ang": 4.863}, "RPBE": {"a_ang": 4.927}}, "modulus_under_this_load_from_the_elastic_constants_r2SCAN_GPa": 334, "the_same_from_a_parabola_through_the_path's_first_three_points_r2SCAN_GPa": 333, "structure_r2SCAN": {"cell_ang": [[0.0, 3.454, 3.454], [0.0, -3.454, 3.454], [4.885, 0.0, 0.0]], "atoms_ang": ["Mo 2.442 0.864 0.864", "Mo 2.442 2.591 2.591", "Mo 0.000 0.864 2.591", "Mo 0.000 -0.864 4.318", "Mo 1.221 -1.727 1.727", "Mo 3.664 -1.727 1.727", "Si 0.000 0.000 0.000", "Si 2.442 0.000 3.454"]}}, "path_r2SCAN": {"columns": ["strain_percent", "stress_GPa", "energy_meV_per_atom", "volume_change_percent", "strain_along_x_percent", "strain_along_y_percent", "the_Mo–Si_bond_that_stretches_most_ang"], "rows": ["0.0 | 0.0 | 0.0 | 0.0 | 0.0 | 0.0 | 2.731", "1.0 | 3.24 | 1.5 | 0.4 | -0.2 | -0.4 | 2.756", "2.5 | 7.76 | 8.9 | 1.1 | -0.5 | -0.9 | 2.794", "5.0 | 14.4 | 33.7 | 2.2 | -0.9 | -1.8 | 2.858", "7.5 | 20.0 | 71.6 | 3.3 | -1.4 | -2.6 | 2.921", "10.0 | 24.3 | 119.8 | 4.4 | -1.8 | -3.4 | 2.986", "12.5 | 27.4 | 175.2 | 5.5 | -2.2 | -4.1 | 3.052", "15.0 | 29.2 | 235.2 | 6.4 | -2.7 | -4.9 | 3.119", "17.5 | 30.4 | 297.7 | 7.3 | -3.2 | -5.6 | 3.187", "20.0 | 31.3 | 361.6 | 8.4 | -3.6 | -6.3 | 3.254", "22.5 | 31.8 | 426.1 | 9.4 | -4.0 | -6.9 | 3.319", "25.0 | 32.1 | 490.7 | 10.4 | -4.5 | -7.6 | 3.383", "27.5 | 32.0 | 554.8 | 11.4 | -4.9 | -8.1 | 3.448", "30.0 | 31.7 | 617.8 | 12.4 | -5.2 | -8.7 | 3.509", "32.5 | 31.2 | 679.3 | 13.4 | -5.6 | -9.4 | 3.567"]}, "tests_of_stability_r2SCAN": {"columns": ["strain_percent", "lowest_phonon", "stiffness_of_the_softest_long_wave_GPa"], "rows": ["12.5 | 2.80 THz at q = (0, 0.5, 0.5) | 54.6", "17.5 | 1.85 THz at Γ | 29.9", "20.0 | 1.54i THz at Γ | –"]}, "path_PBEsol_strain_percent_and_stress_GPa": "0.0 0.01; 1.0 3.2; 2.5 7.66; 5.0 14.3; 7.5 19.9; 10.0 24.2; 12.5 27.2; 15.0 29.1; 17.5 30.5; 20.0 31.5; 22.5 32.2; 25.0 32.5; 27.5 32.5; 30.0 31.4", "path_RPBE_strain_percent_and_stress_GPa": "0.0 0.0; 1.0 2.91; 2.5 6.95; 5.0 12.9; 7.5 17.8; 10.0 21.7; 12.5 24.3; 15.0 26.0; 17.5 27.1; 20.0 28.0; 22.5 28.6; 25.0 28.8; 27.5 28.8; 30.0 28.6; 32.5 25.9", "at_the_highest_stress_r2SCAN": {"space_group": "Cccm (66)", "stresses_xx_yy_zz_yz_xz_xy_GPa_tension_positive": [0.03, -0.02, 32.1, 0.0, 0.0, 0.0], "bonds_in_the_cell_with_their_lengths_unstrained_and_here_ang": ["4 Mo–Si: 2.73 to 3.38", "2 Mo–Mo: 2.44 to 2.70", "2 Mo–Mo: 2.44 to 2.67", "8 Mo–Si: 2.73 to 2.93", "8 Mo–Si: 2.73 to 2.69", "2 Mo–Mo: 2.44 to 2.33", "4 Mo–Si: 2.73 to 2.57"], "new_neighbours_ang": ["4 Mo–Mo: 2.78"], "structure": {"cell_ang": [[0.0, 3.193, 4.318], [0.0, -3.193, 4.318], [4.667, 0.0, 0.0]], "atoms_ang": ["Mo 2.334 0.839 1.040", "Mo 2.334 2.354 3.277", "Mo 0.000 0.839 3.277", "Mo 0.000 -0.839 5.358", "Mo 1.167 -1.597 2.159", "Mo 3.500 -1.597 2.159", "Si 0.000 0.000 0.000", "Si 2.334 0.000 4.318"]}}, "run_times": ["r²SCAN relaxation of the crystal, in VASP (8 atoms): 330 s on 32 vCPUs (AMD EPYC).", "r²SCAN relaxations along the path, in VASP, 2 runs (8 atoms): 581 to 1,287 s each on 32 vCPUs (AMD EPYC).", "r²SCAN single point at the peak, and a trial of moments, in VASP (8 atoms): 274 s on 32 vCPUs (Intel Xeon).", "r²SCAN phonons and stiffness of the unstrained crystal, in VASP (32 atoms): 2,490 s on 32 vCPUs (AMD EPYC).", "r²SCAN phonons and stiffness of the strained crystal, in VASP, 3 runs (32 atoms): 9,577 to 15,338 s each on 32 vCPUs (AMD EPYC).", "PBEsol relaxation of the crystal, in VASP (8 atoms): 71 s on 32 vCPUs (AMD EPYC).", "PBEsol relaxations along the path, in VASP (8 atoms): 869 s on 32 vCPUs (Intel Xeon).", "RPBE relaxation of the crystal, in VASP (8 atoms): 46 s on 32 vCPUs (AMD EPYC).", "RPBE relaxations along the path, in VASP, 2 runs (8 atoms): 356 to 1,347 s each on 32 vCPUs (AMD EPYC, Intel Xeon)."]}